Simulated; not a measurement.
{"material": "Cmcm Pd₃S(110) on P2₁2₁2₁ Ag₂GeO₃(011)", "family": "metals on semiconductors and insulators", "design": {"substrate": "Ag2GeO3", "film": "Pd3S", "fit": 1}, "method": "One abrupt interface between two stoichiometric slabs in vacuum, at 0 K, with the film strained to the substrate. Indices are on the axes of each space group's standard setting. Each crystal was relaxed beforehand in r²SCAN+rVV10 in VASP. The learned potential PET-MAD ranked its faces and endings, and with D3 chose the arrangement, and but for magnetic metals and some other magnets set the film's thinning and inner displacements and each slab's far face, which DFT holds as they are. r²SCAN+rVV10 in our DFT code (PAW, 480 eV, dipole correction) relaxed up to 6 Å on each side of the interface, and the same atoms of each slab alone, for up to three pairs of endings. The values are those of the pair with the highest work of separation less the cost of its two cuts, which is the potential's. Band edges are those of the unstrained bulk crystals in HSE06, plus any spin–orbit shift from r²SCAN in VASP, lined up by the atoms' potentials in each slab's middle, and followed to the interface along any field there.", "check_against_measurements": {"summary": "The barriers were compared with published measurements on 249 pairs, whatever face was measured and with a pair's two barriers related by its measured gap, and were 0.45 eV off for electrons and 0.53 for holes (root mean square), with the largest misses on wide gaps. Their differences between two substrates under one metal beat predicting none, though for electrons only narrowly without the gaps of over 5 eV, but those between two metals on one substrate didn't: they were 0.44 eV off against 0.38, though 70% of those measured at 0.2 eV or more had the right sign. The works were compared with those of 62 pairs, mostly from liquid drops on ceramics or glass and then raised by 28% (the median by which the solid metals' calculated surface energies exceed their liquids' measured surface tensions), and were 0.76 J/m² too high on average, most of all on nitrides, SiC and diamond, and their differences were worse than predicting none (1.04 against 0.54 J/m²). The dipole is unchecked. Where two metals' barriers were calculated to differ by 0.65 eV or more, the measured difference was typically a third of that, so a ranking of metals is the calculation's, and may not hold in real contacts. The 25 electron barriers that were calculated at 0.6 eV or less, with 1.5 eV or more for holes, were 0.5 eV too low on average. About a fifth of the library was added after this comparison: most of its magnets, ordered alloys and semimetals, every crystal of over 24 atoms, and those with Pr, Nd or a noble gas. Eleven electron barriers with those metals, seven of them Cr's, were then 0.77 eV off, or 0.43 without Cr on BN, which was 2.2 eV too low. Three more were stopped unfinished.", "properties": {"electron barrier": {"bar": "missed, with an error in a change of substrate of 0.63 eV, against a bar of 0.40 and 1.31 for predicting no change", "least_change_taken_as_resolved": "0.65 eV"}, "hole barrier": {"bar": "missed, with an error in a change of substrate of 0.80 eV, against a bar of 0.40 and 1.71 for predicting no change", "least_change_taken_as_resolved": "0.8 eV"}}, "failed": {"a barrier's change between two metals on one substrate": "an error of 0.44 eV, against a bar of 0.40 and 0.38 for predicting no change", "work of separation": "an error in a change of 1.04 J/m², against a bar of 0.45 and 0.54 for predicting no change"}}, "warnings": ["Nothing tests whether the two crystals would react, or whether this interface could be grown. Other faces, endings or oxygen contents can give very different values."], "caution": "Some of these results are doubtful; see the notes after them.", "substrate": {"formula": "Ag2GeO3", "space_group": "P2_12_12_1", "lattice_lengths_A": [4.652, 6.931, 10.489], "face": "(011)", "cells_in_the_ending": 1, "outer_planes_before_relaxing": "Ag, Ag at 0.5 Å, O at 1.2 Å, O₂ at 1.6 Å", "hse06_gap_eV": 1.24, "r2scan_rvv10_gap_without_spin_orbit_coupling_eV": 0.4, "spin_orbit_coupling_included": true, "bare_ionisation_energy_eV": 5.5, "bare_electron_affinity_eV": 4.26}, "film": {"formula": "Pd3S", "space_group": "Cmcm", "lattice_lengths_A": [7.367, 5.358, 6.299], "face": "(110)", "cells_in_the_ending": 1, "outer_planes_before_relaxing": "Pd, Pd at 0.3 Å, S at 1.0 Å, Pd at 1.7 Å", "note": "The lattice lengths are the unstrained crystal's, and the bare levels the strained film's.", "bare_work_function_eV": 5.13}, "fit": "2 cells of Pd₃S(110) on 1 of Ag₂GeO₃(011), with [1-10] along [100], in 58.5 Å² and 144 atoms; the film is strained by +2.1% and −0.2% in the plane and −0.7% along its normal", "values": {"electron_barrier_eV": 0.35, "hole_barrier_eV": 0.88, "work_of_separation_J_per_m2": 1.88, "shortest_distance_across_A": 2.08, "interface_dipole_eV": 0.51}, "standard_errors": {"work_of_separation_J_per_m2": 0.02, "electron_barrier_eV": 0.02, "hole_barrier_eV": 0.02, "interface_dipole_eV": 0.03}, "definitions": {"electron_barrier_eV": "The substrate's conduction edge less the Fermi level.", "hole_barrier_eV": "The Fermi level less the substrate's valence edge.", "work_of_separation_J_per_m2": "The energy to part the interface into two relaxed slabs, with the film still strained.", "shortest_distance_across_A": "The shortest distance between an atom of the substrate and one of the film.", "interface_dipole_eV": "How far joining raises the film's levels against the substrate's, from where a common vacuum level puts them.", "standard_errors": "Rough allowances for tied endings, a field in a slab, charge in r²SCAN's bands or a semimetal's gap on the k-mesh. They aren't statistical, and leave out the method's own error."}, "search": ["the learned potential PET-MAD, with D3's dispersion, relaxed 126 placings of 9 pairs of endings, and has a work of separation of 1.99 J/m² for this one", "Ag₂GeO₃ ends, before relaxing and in one cell of its face, in Ag, Ag at 0.5 Å, O at 1.2 Å, O₂ at 1.6 Å", "Pd₃S ends, before relaxing and in one cell of its face, in Pd, Pd at 0.3 Å, S at 1.0 Å, Pd at 1.7 Å"], "other_endings": ["in the same DFT with Ag₂GeO₃ ending in another arrangement of the same planes, which ranks 0.04 J/m² behind: electron barrier 0.39 eV, hole barrier 0.85 eV, dipole +0.46 eV and work of separation 1.84 J/m² (its joined cell's furthest atom, of Pd, moved 1.86 Å; less sure, for a rearranged joined cell and a rearranged bare slab)", "in the same DFT with Ag₂GeO₃ ending in another arrangement of the same planes and Pd₃S ending in Pd, S at 0.6 Å, Pd at 1.3 Å, Pd₂ at 2.0 Å, which ranks 0.10 J/m² behind: electron barrier 0.18 eV, hole barrier 1.06 eV, dipole +0.42 eV and work of separation 1.66 J/m² (its joined cell's furthest atom, of Ag, moved 0.89 Å; less sure, for charge in r²SCAN's own bands and a rearranged bare slab)", "another pair of endings ties with the first, in this ranking or in the potential's alone, so its values could have come first"], "bonding": "shortest distance across 2.08 Å (Pd–O, the film's atom first); contacts within 1.17 times their covalent radii and 0.7 Å of both atoms' shortest: Pd–O 5.1 per nm² at 2.08–2.13 Å, Pd–Ag 18.8 per nm² at 2.71–3.16 Å", "structure": {"cell_A": [[4.652, 0.0, 0.0], [0.0, 12.572, 0.0], [0.0, 0.0, 50.4]], "symbols": "Ag Ag O O O Ag Ge O Ag O Ge O O Ge O Ag O Ge Ag O O O Ag Ag Ag Ag O O O Ag Ge O Ag O Ge O O Ge O Ag O Ge Ag O O O Ag Ag Ag Ag O O O Ag Ge O Ag O Ge O O Ge O Ag O Ge Ag O O O Ag Ag Ag Ag O O O Ag Ge O Ag O Ge O O Ge O Ag O Ge Ag O O O Ag Ag S Pd Pd Pd Pd S Pd Pd S Pd Pd Pd Pd S Pd Pd S Pd Pd Pd Pd S Pd Pd S Pd Pd Pd Pd S Pd Pd S Pd Pd Pd Pd S Pd Pd S Pd Pd Pd Pd S Pd Pd", "substrate_atoms": 96, "positions_from_the_learned_potential_A": [[2.52, 10.18, 7.26], [3.95, 7.6, 7.46], [4.1, 11.54, 7.76], [0.88, 9.11, 8.06], [0.56, 5.98, 8.27], [2.83, 0.49, 8.58], [0.13, 10.44, 8.94], [3.31, 3.96, 9.12], [2.04, 7.37, 9.39], [1.45, 1.83, 9.43], [4.47, 5.18, 9.61], [1.28, 11.32, 9.95], [3.59, 9.69, 10.05], [2.21, 3.16, 10.24], [3.7, 6.41, 10.64], [4.57, 0.97, 10.82], [0.99, 4.39, 10.7], [2.44, 10.58, 11.09], [0.35, 7.93, 11.5], [2.98, 2.63, 11.72], [3.26, 11.91, 11.87], [1.65, 9.5, 12.17], [2.35, 5.96, 12.36], [1.9, 0.74, 12.88], [4.23, 3.88, 12.91], [0.09, 11.12, 13.37], [3.96, 7.63, 13.6], [0.93, 5.25, 13.93], [0.69, 2.04, 14.06], [2.75, 9.23, 14.33], [0.11, 6.58, 14.72], [3.37, 0.17, 14.98], [2.24, 3.74, 15.03], [1.4, 10.7, 15.2], [4.55, 1.42, 15.46], [1.29, 7.52, 15.68], [3.61, 5.85, 15.89], [2.22, 11.95, 16.11], [3.72, 2.67, 16.38], [4.56, 9.64, 16.54], [1.04, 0.63, 16.59], [2.43, 6.79, 16.85], [0.42, 4.15, 17.24], [3.01, 11.34, 17.51], [3.25, 8.12, 17.64], [1.64, 5.74, 17.97], [2.41, 2.25, 18.2], [1.9, 9.49, 18.66], [4.23, 0.06, 18.69], [0.09, 7.3, 19.15], [3.96, 3.81, 19.38], [0.93, 1.43, 19.71], [0.69, 10.79, 19.84], [2.75, 5.41, 20.11], [0.11, 2.76, 20.5], [3.37, 8.92, 20.76], [2.24, 12.49, 20.81], [1.4, 6.88, 20.98], [4.55, 10.17, 21.25], [1.29, 3.7, 21.47], [3.61, 2.03, 21.67], [2.22, 8.13, 21.89], [3.72, 11.42, 22.16], [4.56, 5.81, 22.32], [1.04, 9.38, 22.38], [2.43, 2.97, 22.63], [0.42, 0.33, 23.02], [3.01, 7.51, 23.3], [3.25, 4.3, 23.42], [1.64, 1.92, 23.75], [2.41, 11.0, 23.99], [1.9, 5.67, 24.44], [4.23, 8.81, 24.48], [0.08, 3.49, 24.94], [4.02, 12.54, 25.16], [0.96, 10.16, 25.53], [0.55, 6.88, 25.56], [2.78, 1.59, 25.87], [0.2, 11.54, 26.29], [3.27, 4.98, 26.51], [2.18, 8.67, 26.62], [1.34, 3.0, 26.79], [4.42, 6.28, 26.98], [1.41, 12.51, 27.18], [3.73, 10.88, 27.5], [2.1, 4.3, 27.67], [3.5, 7.48, 27.85], [4.54, 2.04, 28.12], [0.9, 5.53, 28.11], [2.55, 11.89, 28.4], [0.16, 8.94, 28.78], [2.84, 3.82, 29.17], [3.31, 0.63, 29.2], [1.66, 10.76, 29.36], [0.29, 4.24, 30.94], [0.06, 10.58, 31.08], [2.03, 4.19, 43.14], [0.88, 1.03, 42.39], [3.16, 5.73, 41.84], [3.16, 2.63, 41.85], [0.77, 4.18, 41.25], [4.14, 1.04, 40.57], [1.76, 1.04, 39.84], [3.01, 4.18, 39.51], [0.62, 4.19, 38.91], [4.01, 1.04, 38.24], [1.65, 5.75, 37.56], [1.65, 2.61, 37.56], [3.95, 4.18, 36.91], [2.66, 1.05, 36.22], [0.27, 1.11, 35.63], [1.57, 4.13, 35.26], [3.86, 4.14, 34.6], [2.54, 1.09, 33.9], [0.18, 5.77, 33.39], [0.21, 2.62, 33.22], [2.55, 4.27, 32.69], [1.16, 1.02, 31.84], [3.44, 0.88, 31.33], [2.65, 5.53, 30.31], [2.03, 10.47, 43.14], [0.88, 7.31, 42.39], [3.16, 12.01, 41.84], [3.16, 8.92, 41.85], [0.77, 10.47, 41.25], [4.14, 7.33, 40.57], [1.76, 7.33, 39.84], [3.01, 10.47, 39.51], [0.62, 10.47, 38.91], [4.01, 7.32, 38.24], [1.65, 12.04, 37.56], [1.65, 8.9, 37.56], [3.95, 10.47, 36.91], [2.61, 7.33, 36.15], [0.25, 7.32, 35.65], [1.56, 10.48, 35.31], [3.84, 10.51, 34.63], [2.51, 7.33, 33.78], [0.23, 12.08, 33.36], [0.16, 8.89, 33.4], [2.5, 10.44, 32.74], [2.59, 7.3, 31.54], [0.26, 7.33, 31.16], [2.42, 9.12, 30.37]], "relaxed_positions_A": [[2.52, 10.18, 7.26], [3.95, 7.6, 7.46], [4.1, 11.54, 7.76], [0.88, 9.11, 8.06], [0.56, 5.98, 8.27], [2.83, 0.49, 8.58], [0.13, 10.44, 8.94], [3.31, 3.96, 9.12], [2.04, 7.37, 9.39], [1.45, 1.83, 9.43], [4.47, 5.18, 9.61], [1.28, 11.32, 9.95], [3.59, 9.69, 10.05], [2.21, 3.16, 10.24], [3.7, 6.41, 10.64], [4.57, 0.97, 10.82], [0.99, 4.39, 10.7], [2.44, 10.58, 11.09], [0.35, 7.93, 11.5], [2.98, 2.63, 11.72], [3.26, 11.91, 11.87], [1.65, 9.5, 12.17], [2.35, 5.96, 12.36], [1.9, 0.74, 12.88], [4.23, 3.88, 12.91], [0.09, 11.12, 13.37], [3.96, 7.63, 13.6], [0.93, 5.25, 13.93], [0.69, 2.04, 14.06], [2.75, 9.23, 14.33], [0.11, 6.58, 14.72], [3.37, 0.17, 14.98], [2.24, 3.74, 15.03], [1.4, 10.7, 15.2], [4.55, 1.42, 15.46], [1.29, 7.52, 15.68], [3.61, 5.85, 15.89], [2.22, 11.95, 16.11], [3.72, 2.67, 16.38], [4.56, 9.64, 16.54], [1.04, 0.63, 16.59], [2.43, 6.79, 16.85], [0.42, 4.15, 17.24], [3.01, 11.34, 17.51], [3.25, 8.12, 17.64], [1.64, 5.74, 17.97], [2.41, 2.25, 18.2], [1.9, 9.49, 18.66], [4.23, 0.06, 18.69], [0.09, 7.3, 19.15], [3.96, 3.81, 19.38], [0.93, 1.43, 19.71], [0.69, 10.79, 19.84], [2.75, 5.41, 20.11], [0.11, 2.76, 20.5], [3.37, 8.92, 20.76], [2.24, 12.49, 20.81], [1.4, 6.88, 20.98], [4.55, 10.17, 21.25], [1.29, 3.7, 21.47], [3.61, 2.03, 21.67], [2.22, 8.13, 21.89], [3.72, 11.42, 22.16], [4.56, 5.81, 22.32], [1.04, 9.38, 22.38], [2.43, 2.97, 22.63], [0.42, 0.33, 23.02], [3.01, 7.51, 23.3], [3.25, 4.3, 23.42], [1.64, 1.92, 23.75], [2.41, 11.0, 23.99], [1.9, 5.67, 24.44], [4.23, 8.81, 24.48], [0.1, 3.47, 24.94], [4.0, 12.51, 25.15], [0.96, 10.14, 25.54], [0.56, 6.88, 25.59], [2.77, 1.59, 25.86], [0.17, 11.51, 26.28], [3.29, 4.96, 26.54], [2.18, 8.62, 26.61], [1.35, 3.0, 26.83], [4.43, 6.27, 27.0], [1.38, 12.49, 27.16], [3.71, 10.84, 27.5], [2.12, 4.3, 27.71], [3.51, 7.45, 27.88], [4.52, 2.03, 28.09], [0.91, 5.52, 28.15], [2.52, 11.86, 28.36], [0.18, 8.93, 28.81], [2.83, 3.83, 29.24], [3.28, 0.63, 29.14], [1.63, 10.75, 29.35], [0.38, 4.14, 30.78], [0.04, 10.78, 31.0], [1.98, 4.19, 43.06], [0.82, 1.03, 42.31], [3.11, 5.73, 41.76], [3.11, 2.64, 41.77], [0.71, 4.19, 41.17], [4.08, 1.05, 40.49], [1.7, 1.05, 39.76], [2.96, 4.19, 39.43], [0.57, 4.19, 38.83], [3.96, 1.04, 38.17], [1.59, 5.76, 37.48], [1.59, 2.62, 37.49], [3.89, 4.19, 36.83], [2.63, 1.05, 36.16], [0.26, 1.14, 35.56], [1.54, 4.17, 35.2], [3.84, 4.17, 34.52], [2.54, 1.12, 33.82], [0.14, 5.79, 33.28], [0.19, 2.65, 33.15], [2.48, 4.27, 32.63], [1.15, 1.07, 31.8], [3.45, 0.95, 31.24], [2.8, 5.62, 30.34], [1.98, 10.48, 43.06], [0.82, 7.32, 42.31], [3.11, 12.02, 41.76], [3.11, 8.93, 41.77], [0.71, 10.47, 41.17], [4.08, 7.33, 40.49], [1.7, 7.34, 39.76], [2.96, 10.47, 39.43], [0.57, 10.48, 38.83], [3.96, 7.33, 38.17], [1.59, 12.05, 37.48], [1.59, 8.9, 37.49], [3.89, 10.47, 36.83], [2.6, 7.33, 36.14], [0.24, 7.37, 35.52], [1.53, 10.41, 35.22], [3.88, 10.49, 34.53], [2.5, 7.35, 33.78], [0.22, 12.14, 33.33], [0.12, 8.9, 33.18], [2.47, 10.59, 32.68], [3.05, 7.42, 31.59], [0.61, 7.2, 31.07], [2.48, 9.18, 30.41]], "largest_force_eV_per_A": 0.052}, "notes_on_the_results": {"known_limit": "An outer plane is only partly filled on Ag₂GeO₃(011) (which keeps Ag of a plane of Ag₂). Such a face's bare levels may be far from a real surface's, and so may the line-up where the crystals hardly bond. The crystals have begun to react or mix, which the values include, where atoms have lost at least half of their shortest bonds to their own crystal and are bonded to the other: 2 Ag of Ag₂GeO₃ (from O to Pd). Against measurements of liquid metals on crystals with a gap, this method's works of separation did worse than predicting no change. They are those of ideal, clean faces, and can be many times the measured ones, above all on diamond, SiC and nitrides. Where a line on other endings gives only their values, their warnings weren't printed. Such an ending may have a field, charge in its bands, next to no gap or rearranged atoms, as about half of those in a test of junctions did.", "warnings": ["The joined cell has rearranged, moving an atom of Ag in Ag₂GeO₃ by 2.8 Å and an atom of Pd in Pd₃S by 2.9 Å, and another search could end elsewhere.", "Alone, the slab of Pd₃S has rearranged, moving an atom of Pd by 2.9 Å. Its bare levels are that slab's, and the work is measured against it."]}, "run_times": ["structure search with the learned potential PET-MAD and D3 (144 atoms): 992 s on 16 vCPUs (AMD EPYC).", "r²SCAN+rVV10 potentials and edges of a bulk crystal in our DFT code (24 atoms): 10 s on 16 vCPUs (AMD EPYC).", "HSE06 band edges of a bulk crystal in our DFT code (24 atoms): 21 s on 60 vCPUs (AMD EPYC).", "r²SCAN+rVV10 relaxation of a slab in our DFT code, 7 runs (48 to 144 atoms): 90 to 1,433 s each on 16 vCPUs (AMD EPYC, Intel Xeon).", "r²SCAN+rVV10 single point of a slab in our DFT code, 3 runs (144 atoms): 368 to 546 s each on 60 vCPUs (AMD EPYC).", "r²SCAN+rVV10 single point of a slab in our DFT code, 4 runs (48 to 96 atoms): 63 to 331 s each on 16 vCPUs (AMD EPYC, Intel Xeon)."]}